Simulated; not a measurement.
{"property": "local vibrational modes of a defect", "host": "bixbyite In₂O₃", "formula": "In2O3", "defect": "C on a site of O paired with W on a site of In", "symbol": "C_O–W_In", "charge": "+3", "space_group_of_the_host": "Ia-3", "series": ["Local modes of C on a site of O paired with another defect, in bixbyite In₂O₃", "Local modes of C_O–W_In in bixbyite In₂O₃, by charge", "Local modes of C_O–W_In(+3) across hosts"], "method": "Every value is calculated by DFT, and not measured, in the plane-wave PAW program VASP 6.6.1, and is in the meta-GGA r²SCAN unless it's under another method's name. The cell has 80 sites, on the lattice of r²SCAN in our DFT code, with one mean-value k-point, a cutoff of 500 eV and the PAW files C_GW_new, In_d, O_GW_new and W_sv_GW. Its charge has a uniform background, and its forces no correction for that. Each run began with a rough one in PBEsol, from neutral atoms, whose mismatch in charge can set off a BRMIX warning there. The form and spin that it starts from were the lowest at this charge in HSE06, in a search of many sites, shapes and spins in our DFT code, on an earlier build, in which this charge is stable for some Fermi levels. That leaves out states whose carrier spreads into the host's bands. Such a search misses a lower form in about 4% of cases. r²SCAN relaxed that start, and moved the light atom (C#1) by ±0.02 Å along three axes. The other force constants began as the perfect supercell's in r²SCAN, with guessed springs for new bonds. Those that a local mode needs were then calculated, by further moves along it, until at least 95% of it lay along calculated moves. That analysis is by our own code. To compare methods, the screened hybrid HSE06 and the GGAs PBEsol and RPBE were each set to relax the defect in that cell, and to move it there along the highest of those modes, up to three (only the highest of a degenerate set), allowing for a small change in their shape. All keep that one lattice. Each method's own would change its values. There is no dispersion term, spin–orbit coupling, temperature or zero-point expansion of the lattice.", "lab_check": "For modes of heavier atoms, r²SCAN passed a check against 45 measured lines in semiconductors, with none in an oxide. It found no mode for one. Its harmonic values of the rest were 2.0% off on average and 9% at worst, and its changes between defects in one host were 8% off, with the right sign in 269 of the 270 that were over 3%. HSE06 was about 2% off, and PBEsol and RPBE 3 to 4% too low. Over both H and heavier atoms, 45 isotope shifts were 4.6% off. Most of the measured lines were read in abstracts, reviews and tables, and no mode in a gap of the host's bands was among them.", "known_error": "In 95 defects in oxides, nitrides and other crystals with wide gaps, a cell of about twice this size changed local modes by 0.5% on average and 2.6% at most, but for one that relaxed otherwise. A 2×2×2 k-mesh changed those of about 120 defects by 0.2% on average and 3% at most. Harder PAW files at 950 eV changed 115 defects' modes by 0.5% on average and 7% at most. Moving every atom changed three defects' by at most 0.2%. A mode near a band's edge can count as local in one cell and not in another, and one can be missed if it's weakly localised, above all in a gap, or if it lies mostly on a displaced neighbour. Under 1,000 cm⁻¹ HSE06's values, which come from its forces, are now and then rough. ", "definitions": "A local mode here lies outside the perfect crystal's phonon bands (over 1% above their top, or in a gap and 2.5% clear of them), and has at least 30% of its kinetic energy on the light atoms and their neighbours. The defect's other atoms may have modes of their own, which are given apart, and only where they were calculated and lie over 2% above the bands. The point group is that of the atoms within about 3 Å of the defect, to 0.05 Å. Modes that it makes degenerate are given as one, at their mean, since the cell's shape and its k-points can split them, and can lower the point group too. Wavenumbers are harmonic unless they're called anharmonic, and are for each element's commonest isotope. Whether a mode shows in infrared absorption or Raman scattering isn't calculated. A light atom's force constants and own wavenumbers are with every other atom held, along its three principal axes, and aren't lines of a spectrum. Its quartiles are those of the wavenumbers among which its kinetic energy along that axis is shared once all atoms move. Inside the host's bands these are rough, since they rest mostly on the perfect crystal's force constants, and are no sharp lines. A small v is a vacancy.", "notes": ["The perfect host's force constants were calculated with the PAW file In_d_GW in place of In_d."], "structure_in_r²SCAN": {"shape": "One C lies 0.76 Å from a 4-fold site of O, with 1 O at 1.52 Å, 1 W at 1.91 Å and 2 In at 2.39 to 2.41 Å. One W lies on a 6-fold site of In, with 1 C at 1.91 Å and 5 O at 1.94 to 2.03 Å. Those two atoms are 1.91 Å apart. Of the host's other atoms, these have drawn apart: In–O from 2.23 to 3.00 Å.", "point_group": "C1", "atoms_Å": {"C#1": "0.000 0.000 0.000", "O#2": "-1.080 -1.070 -0.002", "W#3": "-0.457 -0.445 -1.796", "In#4": "2.001 -0.236 1.282", "In#5": "-0.565 1.982 1.250"}, "largest_force_left_eV/Å": 0.008}, "electrons_in_r²SCAN": {"net_spin_μB": 0, "least_gap_within_one_spin_at_the_k_point_eV": 1.62, "energies_of_other_net_spins_above_it_unrelaxed_eV": {"2 μB": 1.67}}, "top_of_the_host's_phonon_bands_in_r²SCAN": "628 cm⁻¹, from the force constants of a perfect cell of 160 sites. Those lack the long-range field of the longest longitudinal optical waves, which may lie higher, or in a gap. Without that field a gap among the optical bands can also close, and a mode in it then isn't listed.", "local_modes": [{"r²SCAN_wavenumber_cm⁻¹": 906, "degeneracy": 1, "lies": "44% above the host's phonon bands", "motion": "It mainly stretches W#3–C#1.", "shares_of_its_kinetic_energy": {"C#1": 0.83, "O#2": 0.07, "W#3": 0.03}, "moves_for_a_longest_of_1": {"C#1": "0.40 0.36 0.85", "O#2": "-0.18 -0.17 0.10"}, "changes_of_bonds_with_those_moves": {"C#1–O#2": 0.77, "C#1–W#3": 1.02, "C#1–In#4": -0.76, "C#1–In#5": -0.64}, "direction_of_C#1's_move": "23° from a ⟨111⟩ direction", "isotopes_in_r²SCAN": [{"change": "¹³C in place of ¹²C at C#1", "wavenumber_cm⁻¹": 877, "shift_cm⁻¹": -29.1}, {"change": "¹⁸O in place of ¹⁶O at O#2", "wavenumber_cm⁻¹": 903, "shift_cm⁻¹": -3.4}], "by_method_cm⁻¹": {"r²SCAN": 906, "HSE06": 940, "PBEsol": 897, "RPBE": 898}, "methods'_range_as_%_of_their_mean": 4.7}, {"r²SCAN_wavenumber_cm⁻¹": 733, "degeneracy": 1, "lies": "17% above the host's phonon bands", "shares_of_its_kinetic_energy": {"C#1": 0.45, "O#2": 0.44}, "moves_for_a_longest_of_1": {"C#1": "0.45 0.44 -0.78", "O#2": "-0.57 -0.52 0.38"}, "changes_of_bonds_with_those_moves": {"C#1–O#2": 1.4, "C#1–W#3": -0.56, "C#1–In#5": 0.14}, "direction_of_C#1's_move": "16° from a ⟨111⟩ direction", "isotopes_in_r²SCAN": [{"change": "¹³C in place of ¹²C at C#1", "wavenumber_cm⁻¹": 720, "shift_cm⁻¹": -12.8}, {"change": "¹⁸O in place of ¹⁶O at O#2", "wavenumber_cm⁻¹": 715, "shift_cm⁻¹": -18.0}], "by_method_cm⁻¹": {"r²SCAN": 733, "HSE06": 781, "PBEsol": 733, "RPBE": 724}, "methods'_range_as_%_of_their_mean": 7.6}], "modes_above_the_bands_on_the_defect's_other_atoms": [{"r²SCAN_wavenumber_cm⁻¹": 676, "atom_with_the_largest_share": "O (27%), 2.9 Å from the nearest light atom, with W at 1.95 Å, In at 2.24 Å, In at 2.26 Å, In at 2.35 Å, O at 2.62 Å and O at 2.63 Å"}], "light_atoms_in_r²SCAN": [{"atom": "C#1", "neighbours_Å": {"O#2": 1.52, "W#3": 1.906, "In#4": 2.388, "In#5": 2.41}, "principal_axes": [{"axis": "0.32 0.28 0.91", "force_constant_eV/Å²": 32.2, "own_wavenumber_cm⁻¹": 854, "quartiles_cm⁻¹": [910, 910, 910]}, {"axis": "0.66 0.63 -0.42", "force_constant_eV/Å²": 12.8, "own_wavenumber_cm⁻¹": 539, "quartiles_cm⁻¹": [230, 460, 730]}, {"axis": "0.68 -0.73 -0.02", "force_constant_eV/Å²": 6.99, "own_wavenumber_cm⁻¹": 398, "quartiles_cm⁻¹": [350, 410, 430]}]}], "bonds_by_method_Å": {"C#1–O#2": {"r²SCAN": 1.52, "HSE06": 1.489, "PBEsol": 1.499, "RPBE": 1.521}}, "host_crystal": {"primitive_cell_Å": ["5.0785 5.0785 5.0785", "5.0785 -5.0785 -5.0785", "-5.0785 5.0785 -5.0785"], "supercell_matrices": {"80 sites": [[1, 0, 1], [0, 1, 1], [-1, -1, 0]]}}, "run_times": ["r²SCAN relaxation, force constants and local modes, in VASP, in the small cell (80 atoms): 5,546 s on 16 vCPUs (AMD EPYC).", "HSE06 relaxation and displacements, in VASP, in the small cell (80 atoms): 3,413 s on 32 vCPUs (AMD EPYC).", "PBEsol relaxation and displacements, in VASP, in the small cell (80 atoms): 677 s on 16 vCPUs (AMD EPYC).", "RPBE relaxation and displacements, in VASP, in the small cell (80 atoms): 430 s on 16 vCPUs (AMD EPYC).", "r²SCAN single point at another spin, in VASP, in the small cell, begun again by direct minimisation as density mixing had failed (80 atoms): 1,783 s on 16 vCPUs (AMD EPYC)."]}